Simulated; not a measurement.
{"formula": "Ba3BiP", "space_group": "Pnma", "property": "Bader charges", "method": {"name": "r²SCAN+rVV10, with Bader's analysis of the density", "program": "our DFT code", "known_error": "In our tests on over 100 crystals, our DFT code's and VASP's mean charges of an element differed by 0.01 e in the median, and by about 0.3 e at most, in perchlorates, where our DFT code's match a calculation with all the electrons."}, "notes": ["A Bader charge is not an oxidation state: in a salt it's usually smaller, and in an alloy it also counts how the atoms share the space.", "Our own script averages the atoms' charges, and gives any maximum of the density on a bond between two like atoms of a non-metal or metalloid to those atoms.", "The values leave out spin–orbit coupling."], "caution": "The crystal's structure or ground state is in some doubt; see the notes after the results.", "values": {"mean_charges_e": {"Ba": 1.27, "Bi": -1.87, "P": -1.94}, "mean_basin_volumes_Å3": {"Ba": 33.9, "Bi": 70.5, "P": 43.7}}, "structure": {"cell": {"a": 8.824, "b": 11.883, "c": 8.239}, "sites": [["Ba", "4c", 0.0473, 0.25, 0.1125], ["Ba", "8d", 0.1937, 0.0573, 0.6896], ["Bi", "4c", 0.427, 0.25, 0.9758], ["P", "4a", 0, 0, 0]], "relaxed_in": "r²SCAN+rVV10", "starting_structure": "a guess, made by putting other elements into another crystal's structure, and relaxing or resizing it with learned potentials"}, "ground_state": {"method": "r²SCAN+rVV10", "program": "our DFT code", "energy_above_hull_meV_per_atom": 0, "magnetic_order": "none"}, "notes_on_the_results": {"notes": ["The remaining notes are on the crystal's structure and ground state.", "Learned potentials relaxed some other structures of this formula and put them higher, and DFT didn't calculate them, so one may still be lower.", "Spin–orbit coupling narrows the gap in r²SCAN+rVV10 little, if at all. In our tests on such compounds of Pb, Bi or Po, that gap was typically 20 to 30% narrower than HSE06's, which may itself be too wide."]}, "run_times": {"this_property": ["Our DFT code, r²SCAN+rVV10 single point with Bader charges (20 atoms, 54 k-points): 20 s on 16 vCPUs (AMD EPYC)."]}}